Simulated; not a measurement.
{"formula": "ScTa6Cl18", "space_group": "R-3", "property": "a calculation that gave no result", "of": {"calculation": "a fit to the energies of spin orders", "settings": {"transition": "Curie"}}, "method": {"name": "a fit to the energies of spin orders, for the crystal as relaxed in r²SCAN", "program": "The DFT code for the ground state"}, "notes": ["The remaining notes are on the crystal's structure and ground state.", "r²SCAN can choose the wrong magnetic order, or give one to a crystal that really has none."], "caution": "The crystal's structure or ground state is in some doubt; see the notes after the results.", "structure": {"cell": {"a": 9.303, "c": 25.008}, "sites": [["Sc", "3a", 0, 0, 0], ["Ta", "18f", 0.0471, 0.1994, 0.5476], ["Cl", "18f", 0.0173, 0.2292, 0.9422], ["Cl", "18f", 0.0479, 0.2525, 0.1677], ["Cl", "18f", 0.0547, 0.2344, 0.3888]], "relaxed_in": "r²SCAN", "starting_structure": "a guess, made by putting other elements into another crystal's structure, and relaxing or resizing it with learned potentials"}, "ground_state": {"method": "r²SCAN", "program": "dft", "energy_above_hull_meV_per_atom": 0, "magnetic_order": "ferromagnetic", "kind_of_order_is_decided_in_this_method": false}, "notes_on_the_results": {"notes": ["The calculation in r²SCAN gave no ordering temperature. The couplings were to be fitted to the energies of collinear orders. 13 runs were made, in cells of up to 50 atoms, of which 9 are left out, for moments that changed their sizes or directions. The k-meshes have 18 to 50 points. That leaves too few to fix the couplings, so there are no values. Spins that turn over or change size with their order don't follow a Heisenberg model.", "The remaining notes are on the crystal's structure and ground state.", "In r²SCAN, a gap as narrow as this crystal's is often half the real one, or less."]}, "run_times": {"this_calculation": ["r²SCAN single point, 13 runs (spin-polarised): from 18 s (25 atoms, 50 k-points) to 1.9 min (50 atoms, 18 k-points) on 16 vCPUs (Intel Xeon), summing to 10 min."]}}